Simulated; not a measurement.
{"material": "Fm-3m ZrO₂(110) on Cmcm MgTi₂O₅(001)", "family": "junctions of semiconductors and insulators", "design": {"substrate": "MgTi2O5", "film": "ZrO2 Fm-3m", "fit": 1}, "method": "One abrupt interface between two stoichiometric slabs in vacuum, at 0 K, with the film strained to the substrate. Each crystal was relaxed beforehand in r²SCAN+rVV10 in VASP. The learned potential PET-MAD ranked its faces and endings, and with D3 chose the arrangement, and but for a ferromagnet set the film's thinning and inner displacements and each slab's far face, which DFT holds as they are. r²SCAN+rVV10 in our DFT code (PAW, 480 eV, dipole correction) relaxed up to 6 Å on each side of the interface, and the same atoms of each slab alone, for up to three pairs of endings. The values are those of the pair with the highest work of separation less what its two cuts cost in the potential. Band edges are those of the unstrained bulk crystals in HSE06, plus any spin–orbit shift from r²SCAN in VASP, lined up by the atoms' potentials in each slab's middle, and followed to the interface along any field there.", "check_against_measurements": {"summary": "The valence offsets were compared with published measurements on 103 pairs, whatever face was measured, and the conduction offsets on 40, many of them derived from measured gaps. They were 0.91 and 0.93 eV off (root mean square). Half of the valence offsets were within 0.38 eV, but 19 missed by over 1 eV, and the worst by 3.9 eV. Sorted afterwards, those with a face that is said to be made neutral by a partly filled plane, or with a warning of a field, did no better than predicting no change, and those with a gap of over 6 eV were about 1.2 eV off. The work and the dipole are unchecked. About a fifth of the library was added after this comparison: most of its magnets, ordered alloys and semimetals, every crystal of over 24 atoms, and those with Pr, Nd or a noble gas.", "properties": {"valence offset": {"bar": "missed, with a mean error in a change of 0.92 eV, against a bar of 0.35 and 1.76 for predicting no change", "least_change_taken_as_resolved": "0.95 eV"}, "conduction offset": {"bar": "missed, with a mean error in a change of 0.70 eV, against a bar of 0.35 and 1.42 for predicting no change", "least_change_taken_as_resolved": "0.95 eV"}}}, "known_limit": "Where a line on other endings gives only their values, their warnings weren't printed. Such an ending may have a field, charge in its bands, next to no gap or rearranged atoms, as about half of those in a test of junctions did. Our DFT code often warns that a k-mesh, which is shifted off Γ, lacks the crystal's symmetry. For 107 bulk crystals with that warning, the HSE06 gaps were within 0.1 eV of VASP's. Its effect on the slabs is untested.", "warnings": ["Nothing tests whether the two crystals would react, or whether this interface could be grown. Other faces, endings or oxygen contents can give very different values."], "substrate": {"formula": "MgTi2O5", "space_group": "Cmcm", "lattice_lengths_A": [3.732, 9.705, 9.969], "face": "(001)", "cells_in_the_ending": 1, "outer_planes_before_relaxing": "MgO, O at 1.4 Å, TiO at 1.8 Å", "hse06_gap_eV": 4.45, "spin_orbit_coupling_included": false, "bare_ionisation_energy_eV": 6.24, "bare_electron_affinity_eV": 1.79}, "film": {"formula": "ZrO2", "space_group": "Fm-3m", "lattice_lengths_A": [5.081, 5.081, 5.081], "face": "(110)", "cells_in_the_ending": 1, "outer_planes_before_relaxing": "ZrO₂, ZrO₂ at 1.8 Å", "hse06_gap_eV": 5.0, "spin_orbit_coupling_included": true, "bare_ionisation_energy_eV": 6.16, "bare_electron_affinity_eV": 1.16}, "fit": "2 cells of ZrO₂(110) on 2 of MgTi₂O₅(001), with [1-10] along [100], in 36.2 Å² and 130 atoms; the film is strained by +3.9% and −4.5% in the plane and −0.6% along its normal", "values": {"valence_offset_eV": 0.51, "conduction_offset_eV": 1.05, "work_of_separation_J_per_m2": 2.35, "shortest_distance_across_A": 2.0, "interface_dipole_eV": 0.42, "alignment": "staggered (type II), with the lower conduction edge in MgTi₂O₅ and the higher valence edge in ZrO₂"}, "standard_errors": {"work_of_separation_J_per_m2": 0.02, "valence_offset_eV": 0.1, "conduction_offset_eV": 0.1, "interface_dipole_eV": 1.02, "shortest_distance_across_A": 0.03}, "definitions": {"valence_offset_eV": "The film's valence edge less the substrate's.", "conduction_offset_eV": "The film's conduction edge less the substrate's.", "work_of_separation_J_per_m2": "The energy to part the interface into two relaxed slabs, with the film still strained.", "shortest_distance_across_A": "The shortest distance between an atom of the substrate and one of the film.", "interface_dipole_eV": "How far joining raises the film's levels against the substrate's, from where a common vacuum level puts them.", "standard_errors": "Rough allowances for tied endings, a field in a slab or charge in r²SCAN's bands. They aren't statistical, and leave out the method's own error."}, "search": ["the learned potential PET-MAD, with D3's dispersion, relaxed 32 placings of 2 pairs of endings, and has a work of separation of 2.50 J/m² for this one", "MgTi₂O₅ ends, before relaxing and in one cell of its face, in MgO, O at 1.4 Å, TiO at 1.8 Å", "ZrO₂ ends, before relaxing and in one cell of its face, in ZrO₂, ZrO₂ at 1.8 Å"], "other_endings": ["in the same DFT with MgTi₂O₅ ending in O, TiO at 0.5 Å, TiO at 1.8 Å, O at 2.3 Å, which ranks 0.04 J/m² behind: valence offset +0.30 eV, conduction offset +0.84 eV, dipole −1.62 eV and work of separation 2.31 J/m²", "another pair of endings ties with the first, in this ranking or in the potential's alone, so its values could have come first"], "bonding": "shortest distance across 2.00 Å (O–Mg, the film's atom first); contacts within 1.17 times their covalent radii and 0.7 Å of both atoms' shortest: O–Mg 11.0 per nm² at 2.00–2.17 Å, Zr–O 5.5 per nm² at 2.14 Å", "structure": {"cell_A": [[3.732, 0.0, 0.0], [0.0, 9.705, 0.0], [0.0, 0.0, 51.2]], "symbols": "O Ti O O Ti O Mg O O Ti O O Ti O Mg O O Ti O O Ti O Mg O O Ti O O Ti O Mg O O Ti O O Ti O Mg O O Ti O O Ti O Mg O O Ti O O Ti O Mg O O Ti O O Ti O Mg O Zr O O Zr O O Zr O O Zr O O Zr O O Zr O O Zr O O Zr O O Zr O O Zr O O Zr O O Zr O O Zr O O Zr O O Zr O O Zr O O Zr O O Zr O O Zr O O Zr O O Zr O O Zr O O", "substrate_atoms": 64, "positions_from_the_learned_potential_A": [[1.86, 4.43, 6.56], [3.73, 1.22, 7.2], [1.87, 1.77, 7.03], [3.73, 3.03, 8.3], [1.86, 3.48, 8.22], [3.73, 0.43, 8.84], [3.73, 1.93, 10.2], [1.87, 2.74, 10.15], [3.73, 0.46, 11.53], [1.87, 3.56, 11.99], [3.73, 3.04, 12.04], [1.87, 1.81, 13.28], [0.0, 1.29, 13.32], [1.87, 4.4, 13.79], [1.87, 2.95, 15.15], [0.0, 2.12, 15.15], [1.87, 4.4, 16.51], [0.0, 1.29, 16.98], [1.87, 1.81, 17.02], [3.73, 3.04, 18.26], [1.87, 3.56, 18.31], [3.73, 0.46, 18.77], [3.68, 1.9, 20.14], [1.81, 2.73, 20.14], [3.6, 0.44, 21.5], [1.79, 3.56, 21.97], [3.62, 3.06, 22.01], [1.65, 1.81, 23.19], [3.54, 1.29, 23.28], [1.85, 4.41, 23.8], [1.4, 3.02, 25.16], [3.28, 2.1, 25.06], [3.73, 9.28, 6.56], [1.86, 6.07, 7.2], [0.0, 6.62, 7.03], [1.87, 7.88, 8.3], [3.73, 8.33, 8.22], [1.86, 5.28, 8.84], [1.87, 6.78, 10.2], [0.0, 7.6, 10.15], [1.87, 5.31, 11.53], [3.73, 8.41, 11.99], [1.87, 7.9, 12.04], [3.73, 6.66, 13.28], [1.87, 6.15, 13.32], [3.73, 9.25, 13.79], [3.73, 7.8, 15.15], [1.87, 6.97, 15.15], [3.73, 9.25, 16.51], [1.87, 6.15, 16.98], [3.73, 6.66, 17.02], [1.87, 7.9, 18.26], [3.73, 8.41, 18.31], [1.87, 5.31, 18.77], [1.92, 6.75, 20.14], [0.06, 7.59, 20.14], [1.99, 5.29, 21.5], [0.08, 8.41, 21.97], [1.98, 7.91, 22.01], [0.22, 6.67, 23.19], [2.06, 6.14, 23.27], [0.02, 9.27, 23.8], [0.46, 7.87, 25.16], [2.32, 6.95, 25.06], [2.8, 5.85, 44.41], [0.93, 4.68, 44.64], [0.93, 2.18, 44.64], [0.93, 3.43, 42.98], [2.8, 2.23, 42.84], [2.8, 4.62, 42.84], [2.8, 5.85, 40.99], [0.93, 4.66, 41.06], [0.93, 2.2, 41.06], [0.93, 3.43, 39.29], [2.8, 2.23, 39.29], [2.8, 4.63, 39.29], [2.8, 5.85, 37.5], [0.93, 4.65, 37.51], [0.93, 2.2, 37.5], [0.93, 3.43, 35.72], [2.8, 2.23, 35.72], [2.8, 4.63, 35.72], [2.8, 5.85, 33.93], [0.93, 4.65, 33.94], [0.93, 2.2, 33.93], [0.93, 3.43, 32.15], [2.8, 2.23, 32.15], [2.8, 4.63, 32.15], [2.77, 5.85, 30.39], [0.97, 4.59, 30.36], [1.01, 2.13, 30.39], [1.09, 3.43, 28.56], [2.99, 2.32, 28.63], [2.9, 4.72, 28.59], [2.47, 5.91, 26.92], [1.19, 4.35, 26.63], [1.21, 1.93, 27.02], [2.8, 1.0, 44.41], [0.93, 9.54, 44.64], [0.93, 7.03, 44.64], [0.93, 8.28, 42.98], [2.8, 7.08, 42.84], [2.8, 9.47, 42.84], [2.8, 1.0, 40.99], [0.93, 9.51, 41.06], [0.93, 7.06, 41.06], [0.93, 8.28, 39.29], [2.8, 7.08, 39.29], [2.8, 9.48, 39.29], [2.8, 1.0, 37.5], [0.93, 9.51, 37.51], [0.93, 7.05, 37.5], [0.93, 8.28, 35.72], [2.8, 7.08, 35.72], [2.8, 9.48, 35.72], [2.8, 1.0, 33.93], [0.93, 9.51, 33.94], [0.93, 7.05, 33.93], [0.93, 8.28, 32.15], [2.8, 7.08, 32.15], [2.8, 9.48, 32.15], [2.83, 1.0, 30.4], [0.9, 9.44, 30.37], [0.86, 6.99, 30.39], [0.78, 8.28, 28.57], [2.6, 7.18, 28.64], [2.7, 9.57, 28.59], [3.13, 1.06, 26.92], [0.68, 9.2, 26.63], [0.65, 6.78, 27.01]], "relaxed_positions_A": [[1.86, 4.43, 6.56], [3.73, 1.22, 7.2], [1.87, 1.77, 7.03], [3.73, 3.03, 8.3], [1.86, 3.48, 8.22], [3.73, 0.43, 8.84], [3.73, 1.93, 10.2], [1.87, 2.74, 10.15], [3.73, 0.46, 11.53], [1.87, 3.56, 11.99], [3.73, 3.04, 12.04], [1.87, 1.81, 13.28], [0.0, 1.29, 13.32], [1.87, 4.4, 13.79], [1.87, 2.95, 15.15], [0.0, 2.12, 15.15], [1.87, 4.4, 16.51], [0.0, 1.29, 16.98], [1.87, 1.81, 17.02], [3.73, 3.04, 18.26], [1.87, 3.56, 18.31], [3.73, 0.46, 18.77], [3.68, 1.9, 20.14], [1.81, 2.75, 20.14], [3.6, 0.44, 21.49], [1.79, 3.56, 21.96], [3.63, 3.05, 22.0], [1.66, 1.81, 23.19], [3.56, 1.29, 23.27], [1.84, 4.41, 23.79], [1.41, 3.01, 25.16], [3.29, 2.1, 25.05], [3.73, 9.28, 6.56], [1.86, 6.07, 7.2], [0.0, 6.62, 7.03], [1.87, 7.88, 8.3], [3.73, 8.33, 8.22], [1.86, 5.28, 8.84], [1.87, 6.78, 10.2], [0.0, 7.6, 10.15], [1.87, 5.31, 11.53], [3.73, 8.41, 11.99], [1.87, 7.9, 12.04], [3.73, 6.66, 13.28], [1.87, 6.15, 13.32], [3.73, 9.25, 13.79], [3.73, 7.8, 15.15], [1.87, 6.97, 15.15], [3.73, 9.25, 16.51], [1.87, 6.15, 16.98], [3.73, 6.66, 17.02], [1.87, 7.9, 18.26], [3.73, 8.41, 18.31], [1.87, 5.31, 18.77], [1.92, 6.76, 20.14], [0.06, 7.6, 20.14], [2.0, 5.29, 21.49], [0.08, 8.41, 21.96], [1.97, 7.91, 22.0], [0.21, 6.66, 23.19], [2.04, 6.14, 23.27], [0.03, 9.26, 23.79], [0.46, 7.87, 25.16], [2.31, 6.95, 25.05], [2.8, 5.86, 44.43], [0.93, 4.69, 44.65], [0.93, 2.18, 44.66], [0.93, 3.43, 43.0], [2.8, 2.23, 42.85], [2.8, 4.62, 42.85], [2.8, 5.86, 41.01], [0.93, 4.66, 41.07], [0.93, 2.21, 41.07], [0.93, 3.43, 39.3], [2.8, 2.23, 39.3], [2.8, 4.63, 39.3], [2.8, 5.86, 37.52], [0.93, 4.66, 37.52], [0.93, 2.2, 37.52], [0.93, 3.43, 35.73], [2.8, 2.23, 35.73], [2.8, 4.63, 35.73], [2.8, 5.86, 33.95], [0.93, 4.66, 33.95], [0.93, 2.2, 33.95], [0.93, 3.43, 32.16], [2.8, 2.23, 32.16], [2.8, 4.63, 32.16], [2.76, 5.85, 30.4], [0.97, 4.58, 30.37], [1.01, 2.12, 30.39], [1.1, 3.43, 28.57], [3.0, 2.34, 28.64], [2.89, 4.73, 28.59], [2.47, 5.91, 26.92], [1.19, 4.35, 26.63], [1.21, 1.92, 27.02], [2.8, 1.0, 44.43], [0.93, 9.54, 44.65], [0.93, 7.04, 44.66], [0.93, 8.28, 43.0], [2.8, 7.09, 42.85], [2.8, 9.47, 42.85], [2.8, 1.0, 41.01], [0.93, 9.51, 41.07], [0.93, 7.06, 41.07], [0.93, 8.28, 39.3], [2.8, 7.08, 39.3], [2.8, 9.48, 39.3], [2.8, 1.0, 37.52], [0.93, 9.51, 37.52], [0.93, 7.06, 37.52], [0.93, 8.28, 35.73], [2.8, 7.08, 35.73], [2.8, 9.48, 35.73], [2.8, 1.0, 33.95], [0.93, 9.51, 33.95], [0.93, 7.06, 33.95], [0.93, 8.28, 32.16], [2.8, 7.08, 32.16], [2.8, 9.48, 32.16], [2.84, 1.0, 30.4], [0.9, 9.43, 30.37], [0.86, 6.98, 30.39], [0.77, 8.28, 28.57], [2.6, 7.19, 28.64], [2.7, 9.58, 28.59], [3.12, 1.06, 26.92], [0.67, 9.2, 26.63], [0.65, 6.78, 27.02]], "largest_force_eV_per_A": 0.019}, "run_times": ["structure search with the learned potential PET-MAD and D3 (130 atoms): 253 s on 16 vCPUs (AMD EPYC).", "r²SCAN+rVV10 potentials and edges of a bulk crystal in our DFT code, 2 runs (3 to 16 atoms): 3 to 15 s each on 16 vCPUs (AMD EPYC, Intel Xeon).", "HSE06 band edges of a bulk crystal in our DFT code, 2 runs (3 to 16 atoms): 7 to 21 s each on 16 vCPUs (Intel Xeon).", "r²SCAN+rVV10 relaxation of a slab in our DFT code, 5 runs (64 to 130 atoms): 35 to 300 s each on 16 vCPUs (AMD EPYC, Intel Xeon).", "r²SCAN+rVV10 single point of a slab in our DFT code, 5 runs (64 to 130 atoms): 18 to 132 s each on 16 vCPUs (AMD EPYC, Intel Xeon)."]}